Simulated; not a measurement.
{"series": "Adsorption of the chlorosilanes on hydroxylated monoclinic ZrO₂(-111), with 2.3 terminal OH, 2.3 bridging OH and 2.3 H₂O per nm²", "what_changes": "the number of Cl", "about": "These values are gathered from the members' own records, and the series may have further members that aren't given here. A pair of members is compared in the methods that have both. The methods disagree on it if two put it in opposite orders, each by more than any stated margin, and it's otherwise too close to tell if one is within that margin. Signs are counted likewise. A percentage is null where the mean size is within the margin. Agreement between methods doesn't show that they're right.", "quantities": [{"quantity": "adsorption energy, in eV", "methods_and_checks": ["Plane-wave PAW DFT, with one adsorbate in a periodic slab's cell. A learned potential proposed the poses, r²SCAN+rVV10 relaxed the best, and the other functionals took its lowest structure, which they relaxed again on metals and left as it was elsewhere, so another form may be lower in them. Each value is for the lowest structure found in which the adsorbate stays whole, counted from the clean slab and the free adsorbate, and is negative for binding. A member that reacted in every start, or in effect in its lowest structure, is missing. Reactions weren't searched for and no barrier was calculated, so a member with no remark on a lower product may be only metastable too. Members can also differ in their cell, as each one's coverage shows, and unlike surfaces in their slab's thickness and in how fully they're ended."], "members": [{"member": "SiH4", "note": "0.8 per nm²; H partly bonded to the surface's Zr at 2.46 Å; its class is unchecked against measurements", "r²SCAN+rVV10": -0.38, "rev-vdW-DF2": -0.3, "RPBE-D3": -0.33, "HSE06-D3": -0.46, "ωB97M-V": -0.42}, {"member": "SiH2Cl2", "note": "0.8 per nm²; Si bonded to the surface's O at 1.69 Å, hydrogen-bonded, with 1 Si–Cl bond much stretched, with 1 Zr–O bond of the slab opened; the search also met a lower product of a reaction, at -1.96 eV in r²SCAN+rVV10; its class is unchecked against measurements; its own record has a doubt", "r²SCAN+rVV10": -1.4, "rev-vdW-DF2": -1.13, "RPBE-D3": -1.04, "HSE06-D3": -1.55, "ωB97M-V": -1.45}, {"member": "SiCl4", "note": "0.8 per nm²; Cl bonded to the surface's Zr at 2.65 Å, hydrogen-bonded, with 1 O–H bond of the slab opened; the search also met a lower product of a reaction, at -2.37 eV in r²SCAN+rVV10; its class is unchecked against measurements", "r²SCAN+rVV10": -1.54, "rev-vdW-DF2": -1.13, "RPBE-D3": -0.8, "HSE06-D3": -1.72, "ωB97M-V": -1.68}], "agreement": {"margin": 0.05, "all methods": {"on_each_member's_sign": {"agree": 3, "disagree": 0}, "on_each_pair's_order": {"agree": 2, "disagree": 1}}, "rev-vdW-DF2 against r²SCAN+rVV10": {"on_each_member's_sign": {"agree": 3, "disagree": 0}, "on_each_pair's_order": {"agree": 2, "disagree": 0, "too_close_to_tell": 1}, "mean_difference": 0.253, "mean_absolute_difference_as_percent_of_the_mean_size": 22.9, "mean_absolute_difference_in_changes_between_members_as_percent_of_their_mean_size": 28.4}, "RPBE-D3 against r²SCAN+rVV10": {"on_each_member's_sign": {"agree": 3, "disagree": 0}, "on_each_pair's_order": {"agree": 2, "disagree": 1}, "mean_difference": 0.383, "mean_absolute_difference_as_percent_of_the_mean_size": 34.6, "mean_absolute_difference_in_changes_between_members_as_percent_of_their_mean_size": 59.5}, "HSE06-D3 against r²SCAN+rVV10": {"on_each_member's_sign": {"agree": 3, "disagree": 0}, "on_each_pair's_order": {"agree": 3, "disagree": 0}, "mean_difference": -0.137, "mean_absolute_difference_as_percent_of_the_mean_size": 12.3, "mean_absolute_difference_in_changes_between_members_as_percent_of_their_mean_size": 8.6}, "ωB97M-V against r²SCAN+rVV10": {"on_each_member's_sign": {"agree": 3, "disagree": 0}, "on_each_pair's_order": {"agree": 3, "disagree": 0}, "mean_difference": -0.0767, "mean_absolute_difference_as_percent_of_the_mean_size": 6.9, "mean_absolute_difference_in_changes_between_members_as_percent_of_their_mean_size": 8.6}}}]}